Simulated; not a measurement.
{"material": "Fm-3m PtIn₂(111) on P-3m1 AgBiS₂(0001)", "family": "metals on semiconductors and insulators", "design": {"substrate": "AgBiS2", "film": "PtIn2", "fit": 1}, "method": "Our DFT code. r²SCAN+rVV10 with PAW at 480 eV and a dipole correction, on two stoichiometric slabs that meet at one interface, in vacuum. A metal's slab is about 12 Å thick, and another's about 18 to 22 Å, or less in the densest crystals. The learned potential PET-MAD, with D3, thins the strained film, relaxes each slab's far face, and searches the placings of a few stored endings. It moves a magnetic metal, and some other magnets, only as a whole, and those thin as a usual metal does. For up to three pairs of endings, DFT then relaxes up to 6 Å on each side of the interface, with the rest of the film rigid, and the same atoms of each slab alone. The values are those of the pair with the highest work of separation less the cost of its two cuts, which is the potential's less what the bare slabs gain in DFT. Band edges are the unstrained bulk crystals' in HSE06, plus spin–orbit shifts from r²SCAN in VASP where an element is as heavy as Cu (in a magnet, only with Se, Br, Te or I). They are lined up by the atoms' potentials in each slab's middle, and followed to the interface along any field there. Where a metal's carriers enter r²SCAN's own bands, they are read just behind the relaxed atoms. The crystals were relaxed once beforehand in VASP's r²SCAN+rVV10, and PET-MAD ranked their faces.", "check_against_measurements": {"summary": "The barriers were compared with published measurements on 249 pairs, whatever face was measured and with a pair's two barriers related by its measured gap, and were 0.45 eV off for electrons and 0.53 for holes (root mean square), with the largest misses on wide gaps. Their differences between two substrates under one metal beat predicting none, though for electrons only narrowly without the gaps of over 5 eV, but those between two metals on one substrate didn't: they were 0.44 eV off against 0.38, though 70% of those measured at 0.2 eV or more had the right sign. The works were compared with those of 62 pairs, mostly from liquid drops on ceramics or glass and then raised by 28% (the median by which the solid metals' calculated surface energies exceed their liquids' measured surface tensions), and were 0.76 J/m² too high on average, most of all on nitrides, SiC and diamond, and their differences were worse than predicting none (1.04 against 0.54 J/m²). The dipole is unchecked. Where two metals' barriers were calculated to differ by 0.65 eV or more, the measured difference was typically a third of that, so a ranking of metals is the calculation's, and may not hold in real contacts. The 25 electron barriers that were calculated at 0.6 eV or less, with 1.5 eV or more for holes, were 0.5 eV too low on average. About a fifth of the library was added after this comparison: most of its magnets, ordered alloys and semimetals, every crystal of over 24 atoms, and those with Pr, Nd or a noble gas. Eleven electron barriers with those metals, seven of them Cr's, were then 0.77 eV off, or 0.43 without Cr on BN, which was 2.2 eV too low. Three more were stopped unfinished.", "properties": {"electron barrier": {"bar": "missed, with an error in a change of substrate of 0.63 eV, against a bar of 0.40 and 1.31 for predicting no change", "least_change_taken_as_resolved": "0.65 eV"}, "hole barrier": {"bar": "missed, with an error in a change of substrate of 0.80 eV, against a bar of 0.40 and 1.71 for predicting no change", "least_change_taken_as_resolved": "0.8 eV"}}, "failed": {"a barrier's change between two metals on one substrate": "an error of 0.44 eV, against a bar of 0.40 and 0.38 for predicting no change", "work of separation": "an error in a change of 1.04 J/m², against a bar of 0.45 and 0.54 for predicting no change"}}, "known_limit": "Against measurements of liquid metals on crystals with a gap, this method's works of separation did worse than predicting no change. They are those of ideal, clean faces, and can be many times the measured ones, above all on diamond, SiC and nitrides.", "no_result": "The band edges of bulk AgBiS₂ couldn't be calculated, so no DFT was run on the interface. The electrons did not reach self-consistency.", "run_times": ["r²SCAN+rVV10 potentials and edges of a bulk crystal in our DFT code (12 atoms): 5 s on 16 vCPUs (AMD EPYC).", "HSE06 band edges of a bulk crystal in our DFT code (12 atoms): 21 s on 16 vCPUs (Intel Xeon).", "a step, with no result: 388 s on 16 vCPUs (AMD EPYC).", "structure search with the learned potential PET-MAD and D3 (132 atoms): 410 s on 16 vCPUs (AMD EPYC)."]}